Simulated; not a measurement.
{"formula": "AgInW2O8", "space_group": "C2/c", "property": "effective masses", "method": {"name": "r²SCAN without spin–orbit coupling or phonons, as the bare bands' conductivity masses, averaged over each edge's carriers at 300 K", "program": "The DFT code and BoltzTraP2 26.3.1", "known_error": "We have no test on bands as narrow as its holes', whose masses depend strongly on the functional, and whose real carriers often hop as small polarons, while in our tests the electrons' masses of 12 semiconductors were 8% off HSE06's."}, "notes": ["A carrier's mass is the harmonic mean over directions.", "The distance to the next band is the least at one k-point, among the states within 0.1 eV of the edge.", "Spin–orbit coupling on its heavy atoms can change the masses markedly.", "Coordinates of k are in the reciprocal axes of the conventional cell.", "The remaining notes are on the crystal's structure and ground state.", "r²SCAN puts Cu's and Ag's filled d levels too high, so such a compound's gap is typically 0.8 to 1.5 eV too narrow, and can close."], "values": {"electron_mass_mₑ": 1.8, "electron_masses_by_direction_mₑ": {"at 21° from the normal to the ab plane": 1.2, "at 6° from [10−1]": 2.3, "along b": 2.4}, "electron_density_of_states_mass_mₑ": 2.9, "effective_density_of_conduction_states_at_300_K_per_cm3": 1.2e+20, "conduction_bottom_at": "near k = (0.79, 0.01, 0.28)", "distance_to_the_next_conduction_band_eV": 0.23, "hole_mass_mₑ": 3.9, "hole_masses_by_direction_mₑ": {"at 10° from the normal to the bc plane": 2.2, "at 10° from c": 4.8, "along b": 9.7}, "hole_density_of_states_mass_mₑ": 5.7, "effective_density_of_valence_states_at_300_K_per_cm3": 3.4e+20, "valence_top_at": "near k = (0.71, 0.02, −0.5)", "distance_to_the_next_valence_band_eV": 0.0}, "structure": {"cell": {"a": 10.026, "b": 11.815, "c": 5.061, "beta": 90.82}, "sites": [["Ag", "4e", 0, 0.1438, 0.25], ["In", "4e", 0, 0.667, 0.25], ["W", "8f", 0.2455, 0.4113, 0.2579], ["O", "8f", 0.1208, 0.3241, 0.1016], ["O", "8f", 0.1352, 0.1914, 0.6336], ["O", "8f", 0.14, 0.4428, 0.5694], ["O", "8f", 0.1594, 0.0412, 0.0385]], "relaxed_in": "r²SCAN", "starting_structure": "a guess, made by putting other elements into another crystal's structure, and relaxing or resizing it with learned potentials"}, "ground_state": {"method": "r²SCAN", "program": "dft", "energy_above_hull_meV_per_atom": 0, "magnetic_order": "none"}, "run_times": {"this_property": ["r²SCAN single point with band energies, 6 runs (24 atoms, 30 k-points): from 9 s (bands at 42 k-points) to 42 s (bands at 320 k-points) on 16 vCPUs (AMD EPYC), summing to 2.6 min.", "r²SCAN single point with band energies (24 atoms, 30 k-points, bands at 2 k-points): 11 s on 4 vCPUs (AMD EPYC).", "BoltzTraP2, band interpolation and Boltzmann transport (24 atoms, 7 bands, 591 irreducible k-points): 24 s on 4 vCPUs (AMD EPYC).", "Together these used 43 vCPU-minutes."]}}